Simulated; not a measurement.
{"series": "Pairs of Lu on a site of Hf with a defect between the sites in monoclinic HfO2, at the charge 0", "what_changes": "the partner", "about": "These values are gathered from the members' own records, and the series may have further members that aren't given here. A pair of members is compared in the methods that have both. The methods disagree on it if two put it in opposite orders, each by more than any stated margin, and it's otherwise too close to tell if one is within that margin. Signs are counted likewise. A percentage is null where the mean size is within the margin. Agreement between methods doesn't show that they're right.", "quantities": [{"quantity": "the relaxation volume, in Å³", "methods_and_checks": ["Plane-wave PAW DFT, from supercells' stresses, with each method on its own lattice. Against measurements, and as a share of their mean size, HSE06 missed the volumes of 12 dopants in Si, Ge, GaAs and diamond by 20% on average, the pressure shifts of 16 levels in Si, Ge, GaAs and InP by 19%, and the traceless dipoles of 6 defects in Si and diamond by 26%, with every clear sign right. Most of those levels' shifts are largely the band's own. No other host was checked, and so no oxide or nitride."], "members": [{"member": "an interstitial Cu", "HSE06": 10.9, "DD-r²SCAN": 11.1, "r²SCAN": 11.0}, {"member": "an interstitial Li", "HSE06": 7.1, "DD-r²SCAN": 7.3, "r²SCAN": 7.2, "HSEsol": 7.5}], "agreement": {"margin": 0.7, "all methods": {"on_each_member's_sign": {"agree": 2, "disagree": 0}, "on_each_pair's_order": {"agree": 1, "disagree": 0}}, "DD-r²SCAN against HSE06": {"on_each_member's_sign": {"agree": 2, "disagree": 0}, "on_each_pair's_order": {"agree": 1, "disagree": 0}, "mean_difference": 0.2, "mean_absolute_difference_as_percent_of_the_mean_size": 2.2, "mean_absolute_difference_in_changes_between_members_as_percent_of_their_mean_size": 0.0}, "r²SCAN against HSE06": {"on_each_member's_sign": {"agree": 2, "disagree": 0}, "on_each_pair's_order": {"agree": 1, "disagree": 0}, "mean_difference": 0.1, "mean_absolute_difference_as_percent_of_the_mean_size": 1.1, "mean_absolute_difference_in_changes_between_members_as_percent_of_their_mean_size": 0.0}}}]}